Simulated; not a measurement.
{"material": "I4/mmm KrF₂(101) on P2₁3 FeSi(100)", "family": "junctions of semiconductors and insulators", "design": {"substrate": "FeSi", "film": "KrF2", "fit": 1}, "method": "Our DFT code. r²SCAN+rVV10 with PAW at 480 eV and a dipole correction, on two stoichiometric slabs that meet at one interface, in vacuum. A metal's slab is about 12 Å thick, and another's about 18 to 22 Å, or less in the densest crystals. The learned potential PET-MAD, with D3, thins the strained film, relaxes each slab's far face, and searches the placings of a few stored endings. It moves a magnetic metal, and some other magnets, only as a whole, and those thin as a usual metal does. For up to three pairs of endings, DFT then relaxes up to 6 Å on each side of the interface, with the rest of the film rigid, and the same atoms of each slab alone. The values are those of the pair with the highest work of separation less the cost of its two cuts, which is the potential's less what the bare slabs gain in DFT. Band edges are the unstrained bulk crystals' in HSE06, plus spin–orbit shifts from r²SCAN in VASP where an element is as heavy as Cu (in a magnet, only with Se, Br, Te or I). They are lined up by the atoms' potentials in each slab's middle, and followed to the interface along any field there. Where a metal's carriers enter r²SCAN's own bands, they are read just behind the relaxed atoms. The crystals were relaxed once beforehand in VASP's r²SCAN+rVV10, and PET-MAD ranked their faces.", "check_against_measurements": {"summary": "The valence offsets were compared with published measurements on 103 pairs, whatever face was measured, and the conduction offsets on 40, many of them derived from measured gaps. They were 0.91 and 0.93 eV off (root mean square). Half of the valence offsets were within 0.38 eV, but 19 missed by over 1 eV, and the worst by 3.9 eV. Sorted afterwards, those with a face that is said to be made neutral by a partly filled plane, or with a warning of a field, did no better than predicting no change, and those with a gap of over 6 eV were about 1.2 eV off. The work and the dipole are unchecked. About a fifth of the library was added after this comparison: most of its magnets, ordered alloys and semimetals, every crystal of over 24 atoms, and those with Pr, Nd or a noble gas.", "properties": {"valence offset": {"bar": "missed, with a mean error in a change of 0.92 eV, against a bar of 0.35 and 1.76 for predicting no change", "least_change_taken_as_resolved": "0.95 eV"}, "conduction offset": {"bar": "missed, with a mean error in a change of 0.70 eV, against a bar of 0.35 and 1.42 for predicting no change", "least_change_taken_as_resolved": "0.95 eV"}}}, "known_limit": "Our DFT code often warns that a k-mesh, which is shifted off Γ, lacks the crystal's symmetry. For 107 bulk crystals with that warning, the HSE06 gaps were within 0.1 eV of VASP's. Its effect on the slabs is untested.", "no_result": "In the learned potential PET-MAD the two crystals' atoms mix at once, so the search found no abrupt interface.", "run_times": ["r²SCAN+rVV10 potentials and edges of a bulk crystal in our DFT code, 2 runs (3 to 8 atoms): 4 to 6 s each on 16 vCPUs (AMD EPYC).", "HSE06 band edges of a bulk crystal in our DFT code, 2 runs (3 to 8 atoms): 5 to 10 s each on 16 vCPUs (AMD EPYC)."]}